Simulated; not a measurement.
{"title": "Ordered monolayers of R–PO(OH)₂ (R = ethyl) on bare Cu(100)", "method": "Plane-wave PAW DFT in VASP 6.6.1, at 0 K with no vibrations. rev-vdW-DF2 relaxed the structures, and r²SCAN+rVV10, optB88-vdW and BEEF-vdW are single points on those. The three vdW-DFs use VASP's recommended PAW datasets at 500 eV, and r²SCAN+rVV10 harder ones at 600 eV. The single points have real-space projectors, a dipole correction and on a metal a finer mesh of k-points than the relaxations. Smearing is Gaussian, of 0.15 eV on a metal and otherwise 0.03, and energies are extrapolated to none. At each density, rigid molecules with extended chains were packed from random starts, the learned potential PET-MAD-S with D3 relaxed and varied the best of those, and DFT relaxed the lowest few. The free molecule is the lowest of up to four conformers, with its chain extended. A second search on the potential began from the lowest arrangements of the heads and their protons that it had found with ethyl tails.", "known_errors": "This kind of calculation missed our marks against measured monolayers, each of which was compared at its measured density, or else at the one with the lowest energy per molecule. For 33 layers the change of work function was off by 0.5 to 0.6 eV (69 to 87%, by the functional), mostly too negative, which is about as poor as guessing one value. Only 8 of those were measured from a clean face, and there rev-vdW-DF2 was off by 0.4 eV (56%). The tilts of 22 were off by 23° (109%), mostly too large. The thicknesses of 13 were off by 18%, and the densities of 18 by 19%, both mostly too small. The energies are unchecked. A second, harder search of 55 random layers found a packing over 0.1 eV lower for 3 of them, by up to 0.3 eV (16%). It moved their changes of work function, which depend strongly on the packing, by about 0.14 eV (12%) on average, and by up to 1.6 eV. Finer k-points moved 16 layers' energies by at most 0.02 eV (0.3% on average). The layer is a perfect crystal with at most three molecules in its cell, on a flat face. So small a cell can space the heads unevenly, which overstates a layer's crowding. A real layer has disordered chains, domains and pinholes, and may rebuild the face, as thiolates do on Cu, Ag and Au by binding adatoms. The search started from the stated form of the head, with acidic protons free to move, so another form may be lower. No barrier to forming the layer, or to its falling apart, was calculated. The energies leave out the entropy that a gas loses on binding, and any solvent, so they don't by themselves say which density forms. ", "face": {"name": "bare Cu(100)", "made": "The slab was cut from the bulk crystal, with 4 atomic layers. The lowest 2 are held at the bulk's places. It keeps the lattice constants of r²SCAN+rVV10, and was relaxed again in each layer's own cell."}, "molecule": {"formula": "C₂H₇O₃P", "smiles": "OP(=O)(O)CC", "R": "ethyl"}, "equation": "R–PO(OH)₂ → RPO₃H* + ½ H₂", "notation": "* marks what is on the face, and a negative energy is downhill from the clean face and the gas. A tilt is from the face's normal, and the thickness runs from the clean face's highest atom to each molecule's highest, both other than H, and is averaged over the cell's molecules. The change of work function is that of the vacuum level over the face, against that under the slab.", "layers": [{"molecules_per_nm²": 5.26, "area_per_molecule_Å²": 19.0, "molecules_in_the_cell": 2, "k_points": "8×6", "energy_of_the_equation_per_molecule_eV": {"rev-vdW-DF2": -1.79, "r²SCAN+rVV10": -2.1, "optB88-vdW": -2.0, "BEEF-vdW": -1.26}, "energy_per_area_in_rev-vdW-DF2_eV_per_nm²": -9.4, "change_of_work_function_eV": {"rev-vdW-DF2": -0.89, "r²SCAN+rVV10": -0.91, "optB88-vdW": -0.85, "BEEF-vdW": -0.71}, "work_function_of_the_clean_slab_eV": {"rev-vdW-DF2": 4.81, "r²SCAN+rVV10": 4.66, "optB88-vdW": 4.83, "BEEF-vdW": 4.74}, "thickness_Å": 5.6, "each_molecule's_bonds_to_the_face_Å": ["O–Cu 1.96", "O–Cu 2.03, O–Cu 2.04, O–Cu 2.06, O–Cu 2.06"], "packings_relaxed_with_the_potential": 234, "DFT's_other_packings_above_it_eV_per_molecule": [0.16, 0.25], "doubts": ["Some of these results are doubtful; see the notes after them."], "notes_on_the_results": {"doubts": ["A proton has passed between the cell's heads, which hold 0 and 2 acidic H, so the equation gives only their average form."]}}, {"molecules_per_nm²": 4.51, "area_per_molecule_Å²": 22.2, "molecules_in_the_cell": 2, "k_points": "5×7", "energy_of_the_equation_per_molecule_eV": {"rev-vdW-DF2": -1.82, "r²SCAN+rVV10": -2.15, "optB88-vdW": -2.03, "BEEF-vdW": -1.33}, "energy_per_area_in_rev-vdW-DF2_eV_per_nm²": -8.2, "change_of_work_function_eV": {"rev-vdW-DF2": -0.98, "r²SCAN+rVV10": -0.99, "optB88-vdW": -0.93, "BEEF-vdW": -0.8}, "work_function_of_the_clean_slab_eV": {"rev-vdW-DF2": 4.81, "r²SCAN+rVV10": 4.65, "optB88-vdW": 4.83, "BEEF-vdW": 4.73}, "thickness_Å": 5.0, "each_molecule's_bonds_to_the_face_Å": ["O–Cu 1.98, O–Cu 2.06", "O–Cu 2.06, O–Cu 2.08, O–Cu 2.12"], "packings_relaxed_with_the_potential": 240, "DFT's_other_packings_above_it_eV_per_molecule": [0.05, 0.09, 0.17]}, {"molecules_per_nm²": 3.94, "area_per_molecule_Å²": 25.4, "molecules_in_the_cell": 1, "k_points": "8×9", "energy_of_the_equation_per_molecule_eV": {"rev-vdW-DF2": -1.74, "r²SCAN+rVV10": -2.06, "optB88-vdW": -1.95, "BEEF-vdW": -1.32}, "energy_per_area_in_rev-vdW-DF2_eV_per_nm²": -6.9, "change_of_work_function_eV": {"rev-vdW-DF2": -1.31, "r²SCAN+rVV10": -1.34, "optB88-vdW": -1.26, "BEEF-vdW": -1.12}, "work_function_of_the_clean_slab_eV": {"rev-vdW-DF2": 4.81, "r²SCAN+rVV10": 4.66, "optB88-vdW": 4.82, "BEEF-vdW": 4.73}, "thickness_Å": 4.8, "each_molecule's_bonds_to_the_face_Å": ["O–Cu 2.03, O–Cu 2.11, O–Cu 2.19"], "packings_relaxed_with_the_potential": 185, "DFT's_other_packings_above_it_eV_per_molecule": [0.03, 0.06]}], "between_the_densities": {"molecules_per_nm²_with_the_lowest_energy_per_molecule": {"rev-vdW-DF2": 4.51, "r²SCAN+rVV10": 4.51, "optB88-vdW": 4.51, "BEEF-vdW": 4.51}, "one_density_is_within_0.05_eV_of_the_lowest_in_every_method": true, "energy_of_each_added_molecule_eV": {"from 3.94 to 4.51 per nm²": {"rev-vdW-DF2": -2.3, "r²SCAN+rVV10": -2.8, "optB88-vdW": -2.6, "BEEF-vdW": -1.4}, "from 4.51 to 5.26 per nm²": {"rev-vdW-DF2": -1.6, "r²SCAN+rVV10": -1.8, "optB88-vdW": -1.8, "BEEF-vdW": -0.8}}, "note": "An added molecule's energy is a small difference between two layers, which magnifies their errors several times."}, "structure_of_one_layer": {"molecules_per_nm²": 4.51, "cell_Å": [[-7.552, 2.518, 0.0], [-2.518, -5.035, 0.0], [0.0, 0.0, 30.0]], "atoms_Å": ["Cu -6.29 -1.26 1.00 held", "Cu -5.04 0.00 2.78 held", "Cu -3.79 1.24 4.64", "Cu -5.04 -2.51 6.34", "Cu -6.29 1.26 1.00 held", "Cu -7.55 -2.52 2.78 held", "Cu -6.28 -1.24 4.62", "Cu -5.04 -0.01 6.51", "Cu -3.78 -1.26 1.00 held", "Cu -2.52 0.00 2.78 held", "Cu -3.78 -3.79 4.62", "Cu -2.55 -2.51 6.46", "Cu -3.78 1.26 1.00 held", "Cu -5.04 -2.52 2.78 held", "Cu -3.76 -1.25 4.65", "Cu -2.50 0.02 6.49", "Cu -1.26 -1.26 1.00 held", "Cu 0.00 0.00 2.78 held", "Cu -8.81 -1.25 4.62", "Cu -7.55 0.03 6.47", "Cu -3.78 -3.78 1.00 held", "Cu -2.52 -2.52 2.78 held", "Cu -1.26 -1.27 4.66", "Cu -0.01 -0.01 6.42", "Cu -8.81 -1.26 1.00 held", "Cu -7.55 0.00 2.78 held", "Cu -6.30 1.26 4.67", "Cu -7.53 -2.54 6.43", "O -7.51 -4.70 8.54", "P -6.27 -5.28 9.27", "O -4.98 -5.24 8.46", "O -6.59 -6.79 9.71", "C -6.08 -4.34 10.80", "C -4.88 -4.75 11.65", "H -6.08 -7.48 9.18", "H -7.02 -4.42 11.37", "H -5.98 -3.30 10.47", "H -4.99 -5.77 12.05", "H -4.76 -4.06 12.50", "H -3.95 -4.73 11.06", "O -10.09 -0.97 8.30", "P -8.78 -1.39 9.03", "O -7.55 -1.33 8.09", "O -8.94 -2.86 9.60", "C -8.53 -0.31 10.44", "C -7.33 -0.70 11.30", "H -8.37 -3.60 9.15", "H -9.47 -0.32 11.02", "H -8.41 0.70 10.01", "H -7.49 -1.66 11.80", "H -7.15 0.07 12.07", "H -6.42 -0.79 10.69"]}, "run_times": ["rev-vdW-DF2 relaxation of a molecule in VASP, with the learned potential PET-MAD-S choosing the steps, 4 runs (13 atoms): 267 to 463 s each on 32 vCPUs (AMD EPYC, Intel Xeon).", "single points of a molecule in VASP, in rev-vdW-DF2, optB88-vdW, BEEF-vdW (13 atoms): 203 s on 32 vCPUs (Intel Xeon).", "single points of a molecule in VASP, in r²SCAN+rVV10 (13 atoms): 279 s on 32 vCPUs (AMD EPYC).", "rev-vdW-DF2 relaxation of a molecule in VASP, with the learned potential PET-MAD-S choosing the steps (2 atoms): 160 s on 8 vCPUs (AMD EPYC).", "single points of a molecule in VASP, in rev-vdW-DF2, optB88-vdW, BEEF-vdW (2 atoms): 206 s on 8 vCPUs (AMD EPYC).", "single points of a molecule in VASP, in r²SCAN+rVV10 (2 atoms): 183 s on 8 vCPUs (AMD EPYC).", "search over packings with the learned potential PET-MAD-S and D3, 10 runs (48 to 52 atoms): 271 to 620 s each on 32 vCPUs (AMD EPYC, Intel Xeon).", "rev-vdW-DF2 relaxation in VASP, with the learned potential PET-MAD-S choosing the steps, 13 runs (16 to 48 atoms): 535 to 1,457 s each on 16 vCPUs (AMD EPYC, Intel Xeon).", "single points in VASP, in rev-vdW-DF2, optB88-vdW, BEEF-vdW, 7 runs (16 to 48 atoms): 1,008 to 2,204 s each on 16 vCPUs (AMD EPYC, Intel Xeon).", "single points in VASP, in r²SCAN+rVV10, 6 runs (16 to 52 atoms): 610 to 1,692 s each on 32 vCPUs (AMD EPYC, Intel Xeon).", "single points in VASP, in rev-vdW-DF2, with spin, 2 runs (28 to 48 atoms): 537 to 718 s each on 16 vCPUs (AMD EPYC).", "rev-vdW-DF2 relaxation in VASP, with the learned potential PET-MAD-S choosing the steps, 4 runs (52 atoms): 900 to 3,167 s each on 32 vCPUs (AMD EPYC, Intel Xeon).", "single points in VASP, in rev-vdW-DF2, optB88-vdW, BEEF-vdW (52 atoms): 2,163 s on 32 vCPUs (AMD EPYC).", "single points in VASP, in rev-vdW-DF2, with spin (52 atoms): 486 s on 32 vCPUs (AMD EPYC).", "search over packings with the learned potential PET-MAD-S and D3, 5 runs (28 atoms): 141 to 274 s each on 16 vCPUs (AMD EPYC, Intel Xeon)."]}